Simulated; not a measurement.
{"material": "P2₁/m V₂O₅(001) on R-3 CrI₃(0001)", "family": "junctions of semiconductors and insulators", "design": {"substrate": "CrI3", "film": "V2O5", "fit": 1}, "method": "One abrupt interface between two stoichiometric slabs in vacuum, at 0 K, with the film strained to the substrate. Indices are on the axes of each space group's standard setting. Each crystal was relaxed beforehand in r²SCAN+rVV10 in VASP. The learned potential PET-MAD ranked its faces and endings, and with D3 chose the arrangement, and but for magnetic metals and some other magnets set the film's thinning and inner displacements and each slab's far face, which DFT holds as they are. r²SCAN+rVV10 in our DFT code (PAW, 480 eV, dipole correction) relaxed up to 6 Å on each side of the interface, and the same atoms of each slab alone, for up to three pairs of endings. The values are those of the pair with the highest work of separation less the cost of its two cuts, which is the potential's less what the bare slabs gain in DFT. Band edges are those of the unstrained bulk crystals in HSE06, plus any spin–orbit shift from r²SCAN in VASP, lined up by the atoms' potentials in each slab's middle, and followed to the interface along any field there.", "check_against_measurements": {"summary": "The valence offsets were compared with published measurements on 103 pairs, whatever face was measured, and the conduction offsets on 40, many of them derived from measured gaps. They were 0.91 and 0.93 eV off (root mean square). Half of the valence offsets were within 0.38 eV, but 19 missed by over 1 eV, and the worst by 3.9 eV. Sorted afterwards, those with a face that is said to be made neutral by a partly filled plane, or with a warning of a field, did no better than predicting no change, and those with a gap of over 6 eV were about 1.2 eV off. The work and the dipole are unchecked. About a fifth of the library was added after this comparison: most of its magnets, ordered alloys and semimetals, every crystal of over 24 atoms, and those with Pr, Nd or a noble gas.", "properties": {"valence offset": {"bar": "missed, with a mean error in a change of 0.92 eV, against a bar of 0.35 and 1.76 for predicting no change", "least_change_taken_as_resolved": "0.95 eV"}, "conduction offset": {"bar": "missed, with a mean error in a change of 0.70 eV, against a bar of 0.35 and 1.42 for predicting no change", "least_change_taken_as_resolved": "0.95 eV"}}}, "known_limit": "Our DFT code often warns that a k-mesh, which is shifted off Γ, lacks the crystal's symmetry. For 107 bulk crystals with that warning, the HSE06 gaps were within 0.1 eV of VASP's. Its effect on the slabs is untested.", "warnings": ["HSE06 can miss a magnet's gap by over 1 eV. It makes those of iron(III)'s and chromium(III)'s oxides too wide, and those of manganese(II)'s compounds too narrow.", "Nothing tests how far the two crystals would react in time, or whether this interface could be grown. Other faces, endings or oxygen contents can give very different values."], "caution": "Some of these results are doubtful; see the notes after them.", "substrate": {"formula": "CrI3", "space_group": "R-3", "lattice_lengths_A": [6.891, 6.891, 19.985], "face": "(0001)", "cells_in_the_ending": 1, "outer_planes_before_relaxing": "I₃, Cr₂ at 1.6 Å", "on_the_relaxed_bare_face": "each element's outermost atom lies at a depth of 0.0 Å for I and 1.6 Å for Cr", "hse06_gap_eV": 1.48, "r2scan_rvv10_gap_without_spin_orbit_coupling_eV": 1.33, "spin_orbit_coupling_included": true, "bare_ionisation_energy_eV": 5.97, "bare_electron_affinity_eV": 4.49}, "film": {"formula": "V2O5", "space_group": "P2_1/m", "lattice_lengths_A": [6.248, 3.549, 6.996], "face": "(001)", "cells_in_the_ending": 1, "outer_planes_before_relaxing": "O, VO at 1.5 Å, O₂ at 2.2 Å, V at 2.8 Å", "on_the_relaxed_bare_face": "each element's outermost atom lies at a depth of 0.0 Å for O and 1.5 Å for V", "note": "The lattice lengths are the unstrained crystal's, and the bare levels the strained film's.", "hse06_gap_eV": 2.83, "r2scan_rvv10_gap_without_spin_orbit_coupling_eV": 1.75, "spin_orbit_coupling_included": false, "bare_ionisation_energy_eV": 9.74, "bare_electron_affinity_eV": 6.91}, "fit": "2 cells of V₂O₅(001) on 1 of CrI₃(0001), with [110] along [11-20], in 41.1 Å² and 116 atoms; the film is strained by −2.9% and −4.5% in the plane and +5.8% along its normal", "values": {"valence_offset_eV": -2.47, "conduction_offset_eV": -1.11, "work_of_separation_J_per_m2": 0.2, "shortest_distance_across_A": 3.22, "interface_dipole_eV": 1.31, "alignment": "staggered (type II), with the lower conduction edge in V₂O₅ and the higher valence edge in CrI₃"}, "standard_errors": {"valence_offset_eV": 0.2, "conduction_offset_eV": 0.2, "interface_dipole_eV": 0.2}, "definitions": {"valence_offset_eV": "The film's valence edge less the substrate's.", "conduction_offset_eV": "The film's conduction edge less the substrate's.", "work_of_separation_J_per_m2": "The energy to part the interface into two relaxed slabs, with the film still strained.", "shortest_distance_across_A": "The shortest distance between an atom of the substrate and one of the film.", "interface_dipole_eV": "How far joining raises the film's levels against the substrate's, from where a common vacuum level puts them.", "standard_errors": "Rough allowances for tied endings, a field in a slab, charge in r²SCAN's bands or a semimetal's gap on the k-mesh. They aren't statistical, and leave out the method's own error."}, "search": ["the learned potential PET-MAD, with D3's dispersion, relaxed 32 placings, and has a work of separation of 0.30 J/m² for this one", "CrI₃ ends, before relaxing and in one cell of its face, in I₃, Cr₂ at 1.6 Å", "V₂O₅ ends, before relaxing and in one cell of its face, in O, VO at 1.5 Å, O₂ at 2.2 Å, V at 2.8 Å", "the potential has no spin, and was given Al in place of Cr", "in the search, magnetic CrI₃ kept its bulk's structure throughout"], "other_endings": [], "bonding": "shortest distance across 3.22 Å (O–I, the film's atom first); contacts within 1.17 times their covalent radii and 0.7 Å of both atoms' shortest: none", "magnetism": ["bulk CrI₃ is ferromagnetic, with 3.2 µB on Cr and 3.0 µB for each formula unit, which came lowest from 8 collinear starts in VASP's r²SCAN before it was relaxed, by 2 meV for each magnetic atom; longer and non-collinear orders weren't tried, and the real crystal's may differ", "in our DFT code's spheres, which differ from VASP's, its magnetic atoms nearest the interface have 3.0 to 3.1 µB on Cr, against 3.1 µB on Cr at the bare face; inside the slab they have 3.1 µB on Cr", "CrI₃'s spin–orbit shifts are for one arbitrary direction of its spins", "with spins started as in the bulk, the joined cell has 23.9 µB, and its parts 24.0"], "moments_of_the_structures_atoms_bohr_magnetons": [-0.07, -0.07, -0.07, 3.07, 3.06, -0.07, -0.07, -0.07, -0.07, -0.07, -0.07, 3.07, 3.07, -0.07, -0.07, -0.07, -0.07, -0.07, -0.07, 3.07, 3.07, -0.07, -0.07, -0.07, -0.08, -0.08, -0.08, 3.05, 3.06, -0.09, -0.09, -0.09, 0.0, 0.0, -0.0, 0.0, 0.0, -0.0, 0.0, 0.0, -0.0, 0.0, 0.0, -0.0, 0.0, 0.0, 0.0, 0.0, -0.0, 0.0, 0.0, -0.0, 0.0, 0.0, -0.0, 0.0, 0.0, -0.0, 0.0, -0.0, 0.0, -0.0, 0.0, -0.0, -0.0, 0.0, -0.0, -0.0, 0.0, -0.0, -0.0, 0.0, -0.0, -0.0, 0.0, 0.0, -0.0, 0.0, 0.0, -0.0, 0.0, 0.0, -0.0, 0.0, 0.0, -0.0, 0.0, 0.0, 0.0, 0.0, -0.0, 0.0, 0.0, -0.0, 0.0, 0.0, -0.0, 0.0, 0.0, -0.0, 0.0, -0.0, 0.0, -0.0, 0.0, -0.0, -0.0, 0.0, -0.0, -0.0, 0.0, -0.0, -0.0, 0.0, -0.0, -0.0], "structure": {"cell_A": [[6.891, 0.0, 0.0], [3.446, 5.968, 0.0], [0.0, 0.0, 61.44]], "symbols": "I I I Cr Cr I I I I I I Cr Cr I I I I I I Cr Cr I I I I I I Cr Cr I I I O O V O O V O O V O O V O O O O V O O V O O V O O V O O O O V O O V O O V O O V O O O O V O O V O O V O O V O O O O V O O V O O V O O V O O O O V O O V O O V O O V O O", "substrate_atoms": 32, "positions_from_the_learned_potential_A": [[2.23, 0.1, 6.79], [2.42, 3.98, 6.79], [5.69, 1.88, 6.79], [3.45, 1.99, 8.35], [6.89, 0.0, 8.36], [1.22, 1.89, 9.91], [4.47, 3.97, 9.91], [4.65, 0.11, 9.91], [9.12, 4.08, 13.45], [5.87, 2.0, 13.45], [5.69, 5.86, 13.45], [3.45, 5.97, 15.01], [6.89, 3.98, 15.02], [8.11, 5.86, 16.58], [7.92, 1.98, 16.58], [4.65, 4.09, 16.58], [5.68, 2.09, 20.11], [2.42, 0.01, 20.11], [2.24, 3.87, 20.11], [6.89, 3.98, 21.67], [3.45, 1.99, 21.68], [4.66, 3.88, 23.24], [7.92, 5.96, 23.24], [8.1, 2.1, 23.24], [2.23, 0.1, 26.77], [2.42, 3.98, 26.77], [5.69, 1.88, 26.77], [3.45, 1.99, 28.33], [6.89, 0.0, 28.34], [1.22, 1.89, 29.9], [4.47, 3.97, 29.9], [4.65, 0.11, 29.9], [2.5, 1.26, 54.65], [6.22, 3.05, 53.23], [2.86, 1.03, 53.16], [5.48, 5.48, 52.53], [1.37, 1.88, 52.23], [6.91, 2.65, 51.75], [5.83, 1.29, 51.18], [3.49, 0.66, 50.8], [5.84, 5.28, 50.25], [1.06, 0.08, 49.73], [7.29, 2.43, 49.42], [6.42, 0.91, 48.8], [6.56, 4.86, 48.78], [2.62, 1.23, 47.26], [6.65, 0.74, 47.27], [6.16, 3.08, 45.76], [2.86, 1.04, 45.72], [5.42, 5.49, 45.07], [1.28, 1.84, 44.88], [6.92, 2.67, 44.28], [5.83, 1.3, 43.74], [3.43, 0.68, 43.4], [5.78, 5.29, 42.85], [1.08, 0.14, 42.26], [7.27, 2.46, 42.07], [6.39, 0.95, 41.42], [6.53, 4.88, 41.38], [2.59, 1.25, 39.87], [6.62, 0.76, 39.87], [6.17, 3.07, 38.38], [2.85, 1.06, 38.34], [5.45, 5.49, 37.71], [1.34, 1.88, 37.41], [6.89, 2.66, 36.92], [5.81, 1.31, 36.33], [3.45, 0.67, 35.95], [5.81, 5.28, 35.41], [1.03, 0.08, 34.93], [7.26, 2.44, 34.55], [6.4, 0.92, 34.01], [6.52, 4.88, 33.91], [6.74, 0.62, 32.51], [4.22, 4.24, 54.65], [4.49, 0.07, 53.23], [4.59, 4.02, 53.16], [3.76, 2.5, 52.53], [3.09, 4.86, 52.23], [8.64, 5.64, 51.75], [7.56, 4.27, 51.18], [5.21, 3.65, 50.8], [4.11, 2.29, 50.25], [2.78, 3.06, 49.73], [9.01, 5.41, 49.42], [8.14, 3.89, 48.8], [4.84, 1.88, 48.78], [4.35, 4.21, 47.26], [8.38, 3.72, 47.27], [4.44, 0.09, 45.76], [4.58, 4.02, 45.72], [3.7, 2.51, 45.07], [3.0, 4.83, 44.88], [8.64, 5.65, 44.28], [7.55, 4.29, 43.74], [5.15, 3.67, 43.4], [4.06, 2.3, 42.85], [2.8, 3.13, 42.26], [9.0, 5.44, 42.07], [8.11, 3.93, 41.42], [4.81, 1.89, 41.38], [4.32, 4.23, 39.87], [8.35, 3.74, 39.87], [4.45, 0.09, 38.35], [4.57, 4.05, 38.34], [3.73, 2.52, 37.71], [3.06, 4.87, 37.4], [8.62, 5.64, 36.89], [7.52, 4.27, 36.33], [5.18, 3.65, 35.95], [4.09, 2.29, 35.41], [2.75, 3.07, 34.92], [8.97, 5.43, 34.67], [8.13, 3.93, 34.0], [4.79, 1.88, 33.91], [8.54, 3.78, 32.5]], "relaxed_positions_A": [[2.23, 0.1, 6.79], [2.42, 3.98, 6.79], [5.69, 1.88, 6.79], [3.45, 1.99, 8.35], [6.89, 0.0, 8.36], [1.22, 1.89, 9.91], [4.47, 3.97, 9.91], [4.65, 0.11, 9.91], [9.12, 4.08, 13.45], [5.87, 2.0, 13.45], [5.69, 5.86, 13.45], [3.45, 5.97, 15.01], [6.89, 3.98, 15.02], [8.11, 5.86, 16.58], [7.92, 1.98, 16.58], [4.65, 4.09, 16.58], [5.68, 2.09, 20.11], [2.42, 0.01, 20.11], [2.24, 3.87, 20.11], [6.89, 3.98, 21.67], [3.45, 1.99, 21.68], [4.66, 3.88, 23.24], [7.92, 5.96, 23.24], [8.1, 2.1, 23.24], [2.23, 0.1, 26.77], [2.42, 3.99, 26.77], [5.69, 1.88, 26.77], [3.45, 1.99, 28.33], [6.9, -0.0, 28.35], [1.23, 1.87, 29.87], [4.45, 3.98, 29.92], [4.65, 0.13, 29.9], [2.48, 1.25, 54.62], [6.21, 3.05, 53.2], [2.85, 1.03, 53.13], [5.47, 5.48, 52.5], [1.36, 1.88, 52.2], [6.9, 2.65, 51.72], [5.82, 1.28, 51.15], [3.48, 0.66, 50.77], [5.83, 5.27, 50.22], [1.05, 0.07, 49.7], [7.28, 2.42, 49.39], [6.41, 0.9, 48.78], [6.55, 4.85, 48.75], [2.61, 1.22, 47.24], [6.64, 0.73, 47.24], [6.15, 3.07, 45.73], [2.85, 1.03, 45.69], [5.41, 5.49, 45.04], [1.27, 1.84, 44.85], [6.91, 2.66, 44.25], [5.82, 1.3, 43.71], [3.42, 0.68, 43.37], [5.77, 5.28, 42.83], [1.07, 0.14, 42.23], [7.26, 2.46, 42.04], [6.38, 0.94, 41.39], [6.52, 4.87, 41.35], [2.58, 1.24, 39.84], [6.61, 0.75, 39.84], [6.18, 3.06, 38.36], [2.87, 1.05, 38.31], [5.46, 5.49, 37.67], [1.35, 1.88, 37.4], [6.9, 2.65, 36.89], [5.8, 1.31, 36.33], [3.46, 0.67, 35.96], [5.8, 5.29, 35.43], [1.01, 0.09, 34.94], [7.25, 2.45, 34.6], [6.4, 0.94, 34.02], [6.51, 4.88, 33.93], [6.75, 0.65, 32.53], [4.21, 4.23, 54.62], [4.48, 0.07, 53.2], [4.58, 4.01, 53.13], [3.75, 2.49, 52.5], [3.08, 4.86, 52.2], [8.63, 5.63, 51.72], [7.55, 4.27, 51.15], [5.2, 3.64, 50.77], [4.1, 2.29, 50.22], [2.77, 3.06, 49.7], [9.0, 5.41, 49.39], [8.13, 3.88, 48.78], [4.83, 1.87, 48.75], [4.34, 4.21, 47.24], [8.37, 3.72, 47.24], [4.43, 0.09, 45.73], [4.57, 4.02, 45.69], [3.69, 2.5, 45.04], [2.99, 4.82, 44.85], [8.63, 5.65, 44.25], [7.54, 4.28, 43.71], [5.14, 3.66, 43.37], [4.05, 2.3, 42.83], [2.79, 3.12, 42.23], [8.99, 5.44, 42.04], [8.1, 3.92, 41.39], [4.8, 1.89, 41.35], [4.31, 4.22, 39.84], [8.34, 3.73, 39.84], [4.45, 0.08, 38.34], [4.59, 4.03, 38.31], [3.73, 2.51, 37.67], [3.07, 4.86, 37.4], [8.64, 5.63, 36.87], [7.52, 4.28, 36.33], [5.18, 3.65, 35.96], [4.07, 2.3, 35.42], [2.74, 3.07, 34.92], [8.96, 5.44, 34.69], [8.13, 3.94, 34.01], [4.78, 1.88, 33.93], [8.53, 3.77, 32.51]], "largest_force_eV_per_A": 0.033}, "notes_on_the_results": {"warnings": ["In r²SCAN's narrower gaps the two crystals' bands overlap, so charge that passes between them may make the offsets too small."]}, "run_times": ["structure search with the learned potential PET-MAD and D3 (116 atoms): 444 s on 16 vCPUs (Intel Xeon).", "r²SCAN+rVV10 potentials and edges of a bulk crystal in our DFT code, 2 runs (8 to 14 atoms): 6 to 17 s each on 16 vCPUs (AMD EPYC).", "HSE06 band edges of a bulk crystal in our DFT code, 2 runs (8 to 14 atoms): 11 to 21 s each on 16 vCPUs (AMD EPYC).", "r²SCAN+rVV10 relaxation of a slab in our DFT code, 3 runs (32 to 116 atoms): 84 to 1,155 s each on 16 vCPUs (AMD EPYC).", "r²SCAN+rVV10 single point of a slab in our DFT code, 3 runs (32 to 116 atoms): 48 to 632 s each on 16 vCPUs (AMD EPYC, Intel Xeon)."]}